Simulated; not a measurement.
{"formula": "Cs2PoO3", "space_group": "P321", "property": "Bader charges", "method": {"name": "r²SCAN+rVV10, with Bader's analysis of the density", "program": "our DFT code", "known_error": "In our tests on over 100 crystals, our DFT code's and VASP's mean charges of an element differed by 0.01 e in the median, and by about 0.3 e at most, in perchlorates, where our DFT code's match a calculation with all the electrons."}, "notes": ["A Bader charge is not an oxidation state: in a salt it's usually smaller, and in an alloy it also counts how the atoms share the space.", "Our own script averages the atoms' charges, and gives any maximum of the density on a bond between two like atoms of a non-metal or metalloid to those atoms.", "The values leave out spin–orbit coupling.", "The remaining notes are on the crystal's structure and ground state.", "Nearly all the compounds of Po from which the hull is built are copies of like elements' compounds, so a missing competing phase is likelier than usual."], "caution": "The crystal's structure or ground state is in some doubt; see the notes after the results.", "values": {"mean_charges_e": {"Cs": 0.85, "Po": 1.97, "O": -1.22}, "mean_basin_volumes_Å3": {"Cs": 35.1, "Po": 28.0, "O": 19.1}}, "structure": {"cell": {"a": 6.795, "c": 7.779}, "sites": [["Cs", "1a", 0, 0, 0], ["Cs", "1b", 0, 0, 0.5], ["Cs", "2d", "1/3", "2/3", 0.1156], ["Po", "2d", "1/3", "2/3", 0.6367], ["O", "6g", 0.1121, 0.3875, 0.757]], "relaxed_in": "r²SCAN+rVV10", "starting_structure": "a guess, made by putting other elements into another crystal's structure, with its cell estimated from like compounds, by learned potentials and a fit to DFT's volumes"}, "ground_state": {"method": "r²SCAN+rVV10", "program": "our DFT code", "energy_above_hull_meV_per_atom": 0, "magnetic_order": "none"}, "notes_on_the_results": {"notes": ["The remaining notes are on the crystal's structure and ground state.", "Spin–orbit coupling narrows the gap in r²SCAN+rVV10 little, if at all. In our tests on such compounds of Pb, Bi or Po, that gap was typically 20 to 30% narrower than HSE06's, which may itself be too wide."]}, "run_times": {"this_property": ["Our DFT code, r²SCAN+rVV10 single point with Bader charges (12 atoms, 144 k-points): 35 s on 4 vCPUs (Intel Xeon)."]}}